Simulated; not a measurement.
{"series": "The (105)[010] symmetric tilt boundary in C11b crystals", "what_changes": "the crystal", "about": "These values are gathered from the members' own records, and the series may have further members that aren't given here. A pair of members is compared in the methods that have both. The methods disagree on it if two put it in opposite orders, each by more than any stated margin, and it's otherwise too close to tell if one is within that margin. Signs are counted likewise. A percentage is null where the mean size is within the margin. Agreement between methods doesn't show that they're right.", "quantities": [{"quantity": "the boundary's energy, in J/m²", "methods_and_checks": ["DFT at 0 K in the DFT code, on the lowest form that a search with potentials found, but for any that was set aside. r²SCAN relaxed it, and PBEsol and RPBE are single points, scaled to their own bulk volumes. The boundary has the crystal's own composition. The parted faces keep the boundary's repeat, with no larger reconstruction, and may keep part of the boundary. A larger repeat or a further search may find a weaker cut. Our energies of conducting compounds' boundaries have no lab check, as we found no usable measurement."], "members": [{"member": "MoSi2", "r²SCAN": 1.661, "PBEsol": 1.645, "RPBE": 1.508}, {"member": "WSi2", "r²SCAN": 1.802, "PBEsol": 1.774, "RPBE": 1.63}], "agreement": {"margin": 0.02, "all methods": {"on_each_member's_sign": {"agree": 2, "disagree": 0}, "on_each_pair's_order": {"agree": 1, "disagree": 0}}, "PBEsol against r²SCAN": {"on_each_member's_sign": {"agree": 2, "disagree": 0}, "on_each_pair's_order": {"agree": 1, "disagree": 0}, "mean_difference": -0.022, "mean_absolute_difference_as_percent_of_the_mean_size": 1.3, "mean_absolute_difference_in_changes_between_members_as_percent_of_their_mean_size": 8.5}, "RPBE against r²SCAN": {"on_each_member's_sign": {"agree": 2, "disagree": 0}, "on_each_pair's_order": {"agree": 1, "disagree": 0}, "mean_difference": -0.163, "mean_absolute_difference_as_percent_of_the_mean_size": 9.4, "mean_absolute_difference_in_changes_between_members_as_percent_of_their_mean_size": 13.5}}}, {"quantity": "the work of separation, in J/m²", "methods_and_checks": ["DFT at 0 K in the DFT code, on the lowest form that a search with potentials found, but for any that was set aside. r²SCAN relaxed it, and PBEsol and RPBE are single points, scaled to their own bulk volumes. The boundary has the crystal's own composition. The parted faces keep the boundary's repeat, with no larger reconstruction, and may keep part of the boundary. A larger repeat or a further search may find a weaker cut. Our energies of conducting compounds' boundaries have no lab check, as we found no usable measurement."], "members": [{"member": "MoSi2", "r²SCAN": 3.36, "PBEsol": 3.66, "RPBE": 2.84}, {"member": "WSi2", "r²SCAN": 3.58, "PBEsol": 3.82, "RPBE": 3.0}], "agreement": {"margin": 0.04, "all methods": {"on_each_member's_sign": {"agree": 2, "disagree": 0}, "on_each_pair's_order": {"agree": 1, "disagree": 0}}, "PBEsol against r²SCAN": {"on_each_member's_sign": {"agree": 2, "disagree": 0}, "on_each_pair's_order": {"agree": 1, "disagree": 0}, "mean_difference": 0.27, "mean_absolute_difference_as_percent_of_the_mean_size": 7.8, "mean_absolute_difference_in_changes_between_members_as_percent_of_their_mean_size": 27.3}, "RPBE against r²SCAN": {"on_each_member's_sign": {"agree": 2, "disagree": 0}, "on_each_pair's_order": {"agree": 1, "disagree": 0}, "mean_difference": -0.55, "mean_absolute_difference_as_percent_of_the_mean_size": 15.9, "mean_absolute_difference_in_changes_between_members_as_percent_of_their_mean_size": 27.3}}}, {"quantity": "the excess volume, in Å³/Å²", "methods_and_checks": ["DFT at 0 K in the DFT code, on the lowest form that a search with potentials found, but for any that was set aside. r²SCAN relaxed it, and PBEsol and RPBE are single points, scaled to their own bulk volumes. The boundary has the crystal's own composition. The parted faces keep the boundary's repeat, with no larger reconstruction, and may keep part of the boundary. A larger repeat or a further search may find a weaker cut. Our energies of conducting compounds' boundaries have no lab check, as we found no usable measurement."], "members": [{"member": "MoSi2", "r²SCAN": 0.24}, {"member": "WSi2", "r²SCAN": 0.25}]}]}